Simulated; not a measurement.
{"series": "Selective deposition: Mo(PhEt)₂ [bis(ethylbenzene)molybdenum] on a layer of Hacac [acetylacetone (enol)] on each surface", "what_changes": "the surface", "about": "These values are gathered from the members' own records, and the series may have further members that aren't given here. A pair of members is compared in the methods that have both. The methods disagree on it if two put it in opposite orders, each by more than any stated margin, and it's otherwise too close to tell if one is within that margin. Signs are counted likewise. A percentage is null where the mean size is within the margin. Agreement between methods doesn't show that they're right.", "quantities": [{"quantity": "the whole precursor's adsorption energy on the full layer, in eV", "methods_and_checks": ["Plane-wave PAW DFT on slabs in the DFT code. Learned potentials proposed the structures, r²SCAN+rVV10 converged them, and any other method is a single point on those. Energies have no zero-point terms. Each member has the fastest of its searched reactions, by transition-state theory at 250 °C and 10 Pa, so the sort can change along the series. A product can fall back until its by-product leaves, or until a further step uses it up, which is assumed to take a second. An H atom that splits off an arriving molecule on a metal is assumed not to return. The layer is one packing in a small periodic cell, on an ideal slab, and a missing molecule repeats in every cell. A real layer has a range of gaps, and boundaries and dirt, and can spread aside to make room. A co-reactant can also change it, as by hydrolysing a silane's remaining ligands. So these numbers don't say whether a real film grows. No barrier in a layer has been checked against a measurement. Forty cases on layers were searched again, from another seed and with twice the effort. In r²SCAN+rVV10, 76 bound states moved by 0.06 eV on average (5% of the binding), and three were lower by 0.2 to 0.9 eV. 126 reactions' tops moved by 0.15 eV (13% of their mean distance from the gas's level): 12 were lower by 0.2 to 1.3 eV, and 14 higher by 0.2 to 1.0. So the fastest rate at 250 °C moved over a hundredfold on 17 of 75 faces. Both searches share their potentials and their rules for sites, and can miss the same path. These are calculated steps on ideal slabs, and no forecast of whether or where a film grows, even where the methods agree. A rule that we built on such steps called 22 of 50 published cases of selective deposition rightly (44%), where always saying “no selectivity” gets 25."], "members": [{"member": "amorphous Si₃N₄ with 4.3 NH₂ and 4.3 NH per nm²", "r²SCAN+rVV10": -0.85, "rev-vdW-DF2": -0.74, "optB88-vdW": -1.11, "HSE06-D3(BJ)": -0.83}, {"member": "bare TiN(100)", "r²SCAN+rVV10": -0.68, "rev-vdW-DF2": -0.59, "optB88-vdW": -0.89}, {"member": "bare W(110)", "r²SCAN+rVV10": -0.76, "rev-vdW-DF2": -0.65, "optB88-vdW": -0.94}]}, {"quantity": "the energy of the fastest reaction's top on the full layer, from the reactants, in eV"}, {"quantity": "the whole precursor's adsorption energy on the layer with one molecule missing, in eV", "methods_and_checks": ["Plane-wave PAW DFT on slabs in the DFT code. Learned potentials proposed the structures, r²SCAN+rVV10 converged them, and any other method is a single point on those. Energies have no zero-point terms. Each member has the fastest of its searched reactions, by transition-state theory at 250 °C and 10 Pa, so the sort can change along the series. A product can fall back until its by-product leaves, or until a further step uses it up, which is assumed to take a second. An H atom that splits off an arriving molecule on a metal is assumed not to return. The layer is one packing in a small periodic cell, on an ideal slab, and a missing molecule repeats in every cell. A real layer has a range of gaps, and boundaries and dirt, and can spread aside to make room. A co-reactant can also change it, as by hydrolysing a silane's remaining ligands. So these numbers don't say whether a real film grows. No barrier in a layer has been checked against a measurement. Forty cases on layers were searched again, from another seed and with twice the effort. In r²SCAN+rVV10, 76 bound states moved by 0.06 eV on average (5% of the binding), and three were lower by 0.2 to 0.9 eV. 126 reactions' tops moved by 0.15 eV (13% of their mean distance from the gas's level): 12 were lower by 0.2 to 1.3 eV, and 14 higher by 0.2 to 1.0. So the fastest rate at 250 °C moved over a hundredfold on 17 of 75 faces. Both searches share their potentials and their rules for sites, and can miss the same path. These are calculated steps on ideal slabs, and no forecast of whether or where a film grows, even where the methods agree. A rule that we built on such steps called 22 of 50 published cases of selective deposition rightly (44%), where always saying “no selectivity” gets 25."], "members": [{"member": "amorphous Si₃N₄ with 4.3 NH₂ and 4.3 NH per nm²", "r²SCAN+rVV10": -0.94, "rev-vdW-DF2": -0.86, "optB88-vdW": -1.28, "HSE06-D3(BJ)": -0.89}, {"member": "bare TiN(100)", "r²SCAN+rVV10": -0.74, "rev-vdW-DF2": -0.62, "optB88-vdW": -0.95}, {"member": "bare W(110)", "r²SCAN+rVV10": -1.03, "rev-vdW-DF2": -0.7, "optB88-vdW": -0.81}]}, {"quantity": "the energy of the fastest reaction's top on the layer with one molecule missing, from the reactants, in eV"}]}